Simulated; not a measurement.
{"formula": "Pd9Si2Sb", "space_group": "P4/mmm", "property": "plasma frequency and Fermi velocity", "method": {"name": "r²SCAN", "program": "The DFT code and BoltzTraP2 26.3.1", "known_error": "In our tests on 28 metals, its plasma frequencies missed the measured ones by 13% in the median and were mostly too high, most of all in the magnets Fe and FeSn, at 1.7 and 2.6 times the measured."}, "notes": ["BoltzTraP2 interpolated the bands from 760 irreducible k-points. The sums over the Fermi surface are at 300 K, without spin–orbit coupling. The plasma frequency is Drude's, unscreened. All electrons are taken to have one mean free path λ, which isn't calculated. Correlations that make electrons heavier are left out."], "values": {"plasma_frequency_eV": 3.05, "rms_fermi_velocity_1e5_m_per_s": 4.13, "resistivity_times_mean_free_path_1e-16_ohm_m2": 22.9, "lowest_plasma_frequency_eV": 2.73, "highest_plasma_frequency_eV": 3.2, "resistivity_times_mean_free_path_along_best_axis_1e-16_ohm_m2": 20.5, "resistivity_times_mean_free_path_along_worst_axis_1e-16_ohm_m2": 29.7}, "structure": {"cell": {"a": 3.912, "c": 11.652}, "sites": [["Pd", "1a", 0, 0, 0], ["Pd", "2e", 0, 0.5, 0.5], ["Pd", "2g", 0, 0, 0.3384], ["Pd", "4i", 0, 0.5, 0.1785], ["Si", "2h", 0.5, 0.5, 0.3404], ["Sb", "1c", 0.5, 0.5, 0]], "relaxed_in": "r²SCAN", "starting_structure": "a guess, made by putting other elements into a known structure and scaling its cell"}, "ground_state": {"method": "r²SCAN", "program": "dft", "energy_above_hull_meV_per_atom": 176, "magnetic_order": "none"}, "notes_on_the_results": {"notes": ["The plasma frequency is 3.20 eV in the ab plane and 2.73 along c, with a root mean square of 3.05. On their own k-mesh, these sums have 0.31 states per eV and atom at the Fermi level.", "The resistivity times λ is 20.5 × 10⁻¹⁶ Ω m² in the ab plane and 29.7 along c, with a harmonic mean of 22.9."]}, "run_times": {"this_property": ["r²SCAN single point with band energies (12 atoms, 256 k-points, bands at 56 k-points): 20 s on 4 vCPUs (Intel Xeon).", "r²SCAN single point with band energies, 6 runs (12 atoms, 256 k-points): from 11 s (bands at 126 k-points) to 29 s (bands at 320 k-points) on 16 vCPUs (AMD EPYC), summing to 2.1 min.", "BoltzTraP2, band interpolation and Boltzmann transport, 4 runs (12 atoms): from 4 s (9 bands, 56 irreducible k-points) to 9 s (10 bands, 760 irreducible k-points) on 4 vCPUs (AMD EPYC), summing to 21 s.", "Together these used 37 vCPU-minutes."]}}